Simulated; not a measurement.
{"material": "Fm-3m Th(111) on Ia-3 Gd₂O₃(110)", "family": "metals on semiconductors and insulators", "design": {"substrate": "Gd2O3", "film": "Th", "fit": 1}, "method": "One abrupt interface between two stoichiometric slabs in vacuum, at 0 K, with the film strained to the substrate. Indices are on the axes of each space group's standard setting. Each crystal was relaxed beforehand in r²SCAN+rVV10 in VASP. The learned potential PET-MAD ranked its faces and endings, and with D3 chose the arrangement, and but for magnetic metals and some other magnets set the film's thinning and inner displacements and each slab's far face, which DFT holds as they are. r²SCAN+rVV10 in our DFT code (PAW, 480 eV, dipole correction) relaxed up to 6 Å on each side of the interface, and the same atoms of each slab alone, for up to three pairs of endings. The values are those of the pair with the highest work of separation less the cost of its two cuts, which is the potential's less what the bare slabs gain in DFT. Band edges are those of the unstrained bulk crystals in HSE06, plus any spin–orbit shift from r²SCAN in VASP, lined up by the atoms' potentials in each slab's middle, and followed to the interface along any field there.", "check_against_measurements": {"summary": "The barriers were compared with published measurements on 249 pairs, whatever face was measured and with a pair's two barriers related by its measured gap, and were 0.45 eV off for electrons and 0.53 for holes (root mean square), with the largest misses on wide gaps. Their differences between two substrates under one metal beat predicting none, though for electrons only narrowly without the gaps of over 5 eV, but those between two metals on one substrate didn't: they were 0.44 eV off against 0.38, though 70% of those measured at 0.2 eV or more had the right sign. The works were compared with those of 62 pairs, mostly from liquid drops on ceramics or glass and then raised by 28% (the median by which the solid metals' calculated surface energies exceed their liquids' measured surface tensions), and were 0.76 J/m² too high on average, most of all on nitrides, SiC and diamond, and their differences were worse than predicting none (1.04 against 0.54 J/m²). The dipole is unchecked. Where two metals' barriers were calculated to differ by 0.65 eV or more, the measured difference was typically a third of that, so a ranking of metals is the calculation's, and may not hold in real contacts. The 25 electron barriers that were calculated at 0.6 eV or less, with 1.5 eV or more for holes, were 0.5 eV too low on average. About a fifth of the library was added after this comparison: most of its magnets, ordered alloys and semimetals, every crystal of over 24 atoms, and those with Pr, Nd or a noble gas. Eleven electron barriers with those metals, seven of them Cr's, were then 0.77 eV off, or 0.43 without Cr on BN, which was 2.2 eV too low. Three more were stopped unfinished.", "properties": {"electron barrier": {"bar": "missed, with an error in a change of substrate of 0.63 eV, against a bar of 0.40 and 1.31 for predicting no change", "least_change_taken_as_resolved": "0.65 eV"}, "hole barrier": {"bar": "missed, with an error in a change of substrate of 0.80 eV, against a bar of 0.40 and 1.71 for predicting no change", "least_change_taken_as_resolved": "0.8 eV"}}, "failed": {"a barrier's change between two metals on one substrate": "an error of 0.44 eV, against a bar of 0.40 and 0.38 for predicting no change", "work of separation": "an error in a change of 1.04 J/m², against a bar of 0.45 and 0.54 for predicting no change"}}, "known_limit": "Against measurements of liquid metals on crystals with a gap, this method's works of separation did worse than predicting no change. They are those of ideal, clean faces, and can be many times the measured ones, above all on diamond, SiC and nitrides. Where our DFT code holds a lanthanide's 4f shell in the core, it uses pslibrary's PAW files with an added f projector. That projector was set by agreement with VASP, so a repeat in VASP isn't wholly independent.", "warnings": ["The 4f electrons of Gd are held in the core, as for a trivalent atom, by pslibrary's PAW files with an added f projector that was set by agreement with VASP.", "Only those faces of Gd₂O₃ that have small cells were tried, so it may have one of lower energy.", "Nothing tests how far the two crystals would react in time, or whether this interface could be grown. Other faces, endings or oxygen contents can give very different values."], "caution": "Some of these results are doubtful; see the notes after them.", "substrate": {"formula": "Gd2O3", "space_group": "Ia-3", "lattice_lengths_A": [10.717, 10.717, 10.717], "face": "(110)", "cells_in_the_ending": 1, "outer_planes_before_relaxing": "Gd₃O₃, GdO₃ at 0.4 Å, GdO₃ at 1.9 Å, Gd₃O₂ at 2.2 Å", "on_the_relaxed_bare_face": "each element's outermost atom lies at a depth of 0.0 Å for O and 0.0 Å for Gd", "hse06_gap_eV": 5.39, "r2scan_rvv10_gap_without_spin_orbit_coupling_eV": 4.34, "spin_orbit_coupling_included": true, "bare_ionisation_energy_eV": 5.69, "bare_electron_affinity_eV": 0.29}, "film": {"formula": "Th", "space_group": "Fm-3m", "lattice_lengths_A": [5.022, 5.022, 5.022], "face": "(111)", "cells_in_the_ending": 1, "outer_planes_before_relaxing": "Th, Th at 2.9 Å", "note": "The lattice lengths are the unstrained crystal's, and the bare levels the strained film's.", "bare_work_function_eV": 3.87}, "fit": "15 cells of Th(111) on 2 of Gd₂O₃(110), with [1-32] along [1-1-1], in 162.4 Å² and 260 atoms; the film is strained by +0.6% and −1.4% in the plane and +0.7% along its normal", "values": {"electron_barrier_eV": 0.86, "hole_barrier_eV": 4.54, "work_of_separation_J_per_m2": 1.57, "shortest_distance_across_A": 2.26, "interface_dipole_eV": 2.72}, "standard_errors": {"work_of_separation_J_per_m2": 0.01, "electron_barrier_eV": 0.02, "hole_barrier_eV": 0.02, "interface_dipole_eV": 0.12, "shortest_distance_across_A": 0.01}, "definitions": {"electron_barrier_eV": "The substrate's conduction edge less the Fermi level.", "hole_barrier_eV": "The Fermi level less the substrate's valence edge.", "work_of_separation_J_per_m2": "The energy to part the interface into two relaxed slabs, with the film still strained.", "shortest_distance_across_A": "The shortest distance between an atom of the substrate and one of the film.", "interface_dipole_eV": "How far joining raises the film's levels against the substrate's, from where a common vacuum level puts them.", "standard_errors": "Rough allowances for tied endings, a field in a slab, charge in r²SCAN's bands or a semimetal's gap on the k-mesh. They aren't statistical, and leave out the method's own error."}, "search": ["the learned potential PET-MAD, with D3's dispersion, relaxed 32 placings of 2 pairs of endings, and has a work of separation of 1.53 J/m² for this one", "Gd₂O₃ ends, before relaxing and in one cell of its face, in Gd₃O₃, GdO₃ at 0.4 Å, GdO₃ at 1.9 Å, Gd₃O₂ at 2.2 Å", "the potential has no spin, and was given Y in place of Gd"], "other_endings": ["in the same DFT with Gd₂O₃ ending in GdO₃, Gd₃O₂ at 0.4 Å, O at 0.6 Å, Gd₃O₃ at 2.1 Å, which ranks 0.02 J/m² behind: electron barrier 0.89 eV, hole barrier 4.50 eV, dipole +2.47 eV and work of separation 1.55 J/m², with a bare ionisation energy of 5.90 eV for Gd₂O₃ and Th–O nearest across (its joined cell's furthest atom, of Th, moved 2.10 Å; less sure, for a field in a slab, a rearranged joined cell and an unsettled relaxation)", "another pair of endings ties with the first, in this ranking or in the potential's alone, so its values could have come first"], "bonding": "shortest distance across 2.26 Å (Th–O, the film's atom first); contacts within 1.17 times their covalent radii and 0.7 Å of both atoms' shortest: Th–O 7.4 per nm² at 2.26–2.46 Å, Th–Gd 4.3 per nm² at 3.33–3.60 Å", "structure": {"cell_A": [[9.281, 0.0, 0.0], [3.094, 17.5, 0.0], [0.0, 0.0, 43.2]], "symbols": "O Gd O O Gd Gd O O Gd O Gd O O O Gd Gd O O O Gd O Gd O O Gd Gd O O Gd O Gd O O O Gd Gd O O O Gd O Gd O O Gd Gd O O Gd O Gd O O O Gd Gd O O O Gd O Gd O O Gd Gd O O Gd O Gd O O O Gd Gd O O O Gd O Gd O O Gd Gd O O Gd O Gd O O O Gd Gd O O O Gd O Gd O O Gd Gd O O Gd O Gd O O O Gd Gd O O O Gd O Gd O O Gd Gd O O Gd O Gd O O O Gd Gd O O O Gd O Gd O O Gd Gd O O Gd O Gd O O O Gd Gd O O O Gd O Gd O O Gd Gd O O Gd O Gd O O O Gd Gd O O O Gd O Gd O O Gd Gd O O Gd O Gd O O O Gd Gd O O O Gd Th Th Th Th Th Th Th Th Th Th Th Th Th Th Th Th Th Th Th Th Th Th Th Th Th Th Th Th Th Th Th Th Th Th Th Th Th Th Th Th Th Th Th Th Th Th Th Th Th Th Th Th Th Th Th Th Th Th Th Th", "substrate_atoms": 200, "positions_from_the_learned_potential_A": [[0.88, 4.3, 7.32], [4.34, 0.21, 7.52], [3.85, 2.33, 7.38], [6.72, 5.98, 7.55], [1.56, 2.26, 7.69], [4.66, 6.6, 7.71], [2.48, 7.08, 7.6], [8.64, 2.02, 7.89], [8.04, 4.23, 7.85], [2.29, 0.02, 7.92], [1.75, 5.41, 9.01], [5.31, 7.93, 9.23], [5.32, 0.85, 9.3], [4.09, 5.29, 9.29], [4.47, 3.04, 9.39], [7.53, 7.35, 9.3], [6.68, 3.42, 9.52], [2.13, 3.16, 9.59], [8.82, 5.47, 9.54], [7.56, 1.28, 9.62], [8.54, 8.64, 10.94], [4.43, 6.73, 11.06], [2.1, 6.54, 11.02], [8.81, 2.34, 11.19], [7.74, 4.38, 11.28], [4.63, 0.0, 11.29], [6.66, 6.42, 11.34], [4.1, 2.22, 11.51], [1.75, 2.04, 11.5], [6.93, 0.08, 11.59], [7.93, 7.52, 12.88], [6.68, 3.27, 12.95], [4.1, 5.64, 12.96], [8.79, 5.32, 13.04], [1.74, 5.74, 13.11], [7.93, 1.37, 13.11], [2.08, 3.5, 13.18], [10.14, 7.94, 13.27], [0.86, 0.82, 13.28], [4.45, 3.42, 13.35], [3.95, 8.74, 14.69], [7.54, 4.51, 14.77], [6.93, 6.8, 14.78], [3.83, 1.87, 14.91], [4.64, 6.56, 15.01], [1.55, 2.19, 15.01], [8.54, 2.5, 15.1], [2.35, 6.32, 15.23], [1.74, 8.61, 15.24], [5.33, 4.38, 15.33], [7.93, 0.96, 16.66], [2.24, 3.55, 16.74], [8.43, 5.19, 16.75], [1.01, 0.88, 16.83], [7.54, 7.38, 16.9], [4.45, 3.01, 16.9], [9.77, 7.81, 16.97], [5.18, 7.49, 17.06], [5.7, 1.11, 17.07], [1.35, 5.61, 17.14], [5.45, 4.3, 18.48], [1.35, 2.32, 18.56], [8.27, 2.14, 18.57], [2.6, 6.7, 18.7], [4.64, 0.0, 18.8], [7.73, 4.38, 18.8], [3.58, 2.05, 18.89], [7.2, 6.61, 19.02], [4.83, 6.43, 19.03], [10.02, 4.45, 19.12], [4.83, 3.13, 20.38], [9.77, 7.67, 20.52], [1.0, 1.23, 20.51], [5.7, 0.94, 20.62], [7.91, 1.34, 20.6], [1.75, 5.75, 20.61], [5.18, 7.9, 20.73], [7.04, 3.54, 20.79], [3.96, 5.19, 20.83], [7.54, 7.82, 20.82], [0.89, 4.37, 22.22], [4.42, 0.13, 22.3], [3.8, 2.38, 22.27], [6.93, 6.29, 22.41], [1.54, 2.16, 22.5], [4.63, 6.56, 22.46], [2.36, 6.9, 22.61], [8.55, 1.95, 22.7], [7.96, 4.25, 22.64], [5.29, 17.48, 22.89], [1.7, 5.34, 24.11], [5.28, 7.83, 24.22], [5.26, 0.88, 24.31], [4.05, 5.28, 24.25], [4.47, 3.08, 24.29], [7.55, 7.43, 24.26], [6.72, 3.44, 24.31], [2.12, 3.11, 24.49], [8.72, 5.49, 24.46], [7.49, 1.17, 24.44], [7.06, 13.05, 7.32], [10.53, 8.96, 7.52], [10.04, 11.08, 7.38], [3.62, 14.73, 7.55], [7.75, 11.01, 7.69], [10.85, 15.35, 7.71], [8.67, 15.83, 7.6], [5.54, 10.77, 7.89], [4.95, 12.98, 7.85], [8.47, 8.77, 7.92], [7.94, 14.16, 9.01], [11.5, 16.68, 9.23], [2.23, 9.6, 9.3], [10.27, 14.04, 9.29], [10.66, 11.79, 9.39], [4.44, 16.1, 9.3], [3.59, 12.17, 9.52], [8.32, 11.91, 9.59], [5.72, 14.22, 9.54], [4.47, 10.03, 9.62], [5.45, 17.39, 10.94], [10.62, 15.48, 11.06], [8.28, 15.29, 11.02], [5.72, 11.09, 11.19], [4.65, 13.13, 11.28], [10.82, 8.75, 11.29], [3.57, 15.17, 11.34], [10.28, 10.97, 11.51], [7.94, 10.79, 11.5], [3.84, 8.83, 11.59], [4.83, 16.27, 12.88], [3.58, 12.02, 12.95], [10.29, 14.39, 12.96], [5.7, 14.07, 13.04], [7.93, 14.49, 13.11], [4.83, 10.12, 13.11], [8.27, 12.25, 13.18], [7.04, 16.69, 13.27], [7.04, 9.57, 13.28], [10.63, 12.17, 13.35], [10.14, 17.49, 14.69], [4.45, 13.26, 14.77], [3.83, 15.55, 14.78], [10.02, 10.62, 14.91], [10.83, 15.31, 15.01], [7.73, 10.94, 15.01], [5.45, 11.25, 15.1], [8.54, 15.07, 15.23], [7.93, 17.36, 15.24], [11.52, 13.13, 15.33], [4.83, 9.71, 16.66], [8.43, 12.3, 16.74], [5.33, 13.94, 16.75], [7.2, 9.63, 16.83], [4.45, 16.13, 16.9], [10.63, 11.76, 16.9], [6.68, 16.56, 16.97], [11.36, 16.24, 17.06], [2.6, 9.86, 17.07], [7.54, 14.36, 17.14], [2.35, 13.05, 18.48], [7.54, 11.07, 18.56], [5.18, 10.89, 18.57], [8.79, 15.45, 18.7], [10.83, 8.75, 18.8], [4.64, 13.13, 18.8], [9.77, 10.8, 18.89], [4.1, 15.36, 19.02], [11.02, 15.18, 19.03], [6.93, 13.2, 19.12], [11.03, 11.9, 20.39], [6.67, 16.41, 20.53], [7.18, 10.03, 20.52], [2.61, 9.71, 20.63], [4.82, 10.13, 20.61], [7.93, 14.51, 20.6], [11.37, 16.61, 20.77], [3.96, 12.32, 20.86], [10.14, 13.93, 20.85], [4.44, 16.54, 20.87], [7.05, 13.12, 22.22], [10.63, 8.88, 22.3], [10.0, 11.15, 22.29], [3.83, 14.99, 22.5], [7.74, 10.93, 22.49], [10.82, 15.3, 22.51], [8.56, 15.65, 22.6], [5.48, 10.74, 22.74], [4.86, 13.0, 22.8], [8.41, 8.78, 22.81], [7.9, 14.08, 24.05], [11.38, 16.54, 24.33], [2.2, 9.63, 24.36], [10.21, 14.0, 24.32], [10.66, 11.82, 24.3], [4.46, 16.09, 24.37], [3.6, 12.16, 24.47], [8.32, 11.84, 24.56], [5.75, 14.28, 24.64], [4.42, 9.93, 24.45], [7.44, 15.23, 35.88], [5.9, 16.21, 33.06], [2.32, 0.77, 30.05], [4.55, 0.21, 26.52], [6.82, 11.73, 35.88], [5.28, 12.71, 33.06], [4.62, 14.55, 30.2], [6.79, 14.61, 27.25], [4.14, 14.07, 35.88], [11.88, 15.04, 33.06], [11.3, 16.81, 30.31], [4.08, 16.53, 27.74], [6.2, 8.23, 35.88], [4.66, 9.21, 33.06], [3.79, 11.29, 30.21], [5.02, 9.63, 27.78], [3.52, 10.57, 35.88], [11.26, 11.54, 33.06], [10.51, 13.4, 29.37], [4.03, 12.8, 26.76], [10.12, 12.9, 35.88], [8.58, 13.87, 33.06], [8.08, 15.92, 29.97], [10.45, 15.35, 26.23], [5.59, 4.73, 35.88], [4.04, 5.71, 33.06], [3.43, 7.59, 29.98], [4.63, 6.55, 26.13], [2.9, 7.07, 35.88], [10.64, 8.04, 33.06], [9.95, 9.96, 29.94], [1.81, 9.11, 26.67], [9.5, 9.4, 35.88], [7.96, 10.37, 33.06], [7.17, 12.33, 30.03], [8.01, 11.3, 26.75], [4.97, 1.23, 35.88], [3.42, 2.21, 33.06], [2.84, 4.19, 30.36], [4.59, 3.39, 27.81], [2.29, 3.57, 35.88], [10.02, 4.54, 33.06], [9.39, 6.59, 30.44], [1.49, 5.74, 27.72], [8.89, 5.9, 35.88], [7.34, 6.87, 33.06], [6.67, 8.97, 30.46], [7.93, 7.85, 27.72], [1.67, 0.07, 35.88], [9.4, 1.04, 33.06], [8.91, 3.12, 29.99], [1.51, 2.41, 26.59], [8.27, 2.4, 35.88], [6.72, 3.37, 33.06], [6.22, 5.45, 29.8], [7.66, 4.41, 26.24], [10.74, 16.4, 35.88], [9.2, 17.37, 33.06], [5.59, 1.79, 30.39], [7.57, 1.21, 27.81]], "relaxed_positions_A": [[0.88, 4.3, 7.32], [4.34, 0.21, 7.52], [3.85, 2.33, 7.38], [6.72, 5.98, 7.55], [1.56, 2.26, 7.69], [4.66, 6.6, 7.71], [2.48, 7.08, 7.6], [8.64, 2.02, 7.89], [8.04, 4.23, 7.85], [2.29, 0.02, 7.92], [1.75, 5.41, 9.01], [5.31, 7.93, 9.23], [5.32, 0.85, 9.3], [4.09, 5.29, 9.29], [4.47, 3.04, 9.39], [7.53, 7.35, 9.3], [6.68, 3.42, 9.52], [2.13, 3.16, 9.59], [8.82, 5.47, 9.54], [7.56, 1.28, 9.62], [8.54, 8.64, 10.94], [4.43, 6.73, 11.06], [2.1, 6.54, 11.02], [8.81, 2.34, 11.19], [7.74, 4.38, 11.28], [4.63, 0.0, 11.29], [6.66, 6.42, 11.34], [4.1, 2.22, 11.51], [1.75, 2.04, 11.5], [6.93, 0.08, 11.59], [7.93, 7.52, 12.88], [6.68, 3.27, 12.95], [4.1, 5.64, 12.96], [8.79, 5.32, 13.04], [1.74, 5.74, 13.11], [7.93, 1.37, 13.11], [2.08, 3.5, 13.18], [10.14, 7.94, 13.27], [0.86, 0.82, 13.28], [4.45, 3.42, 13.35], [3.95, 8.74, 14.69], [7.54, 4.51, 14.77], [6.93, 6.8, 14.78], [3.83, 1.87, 14.91], [4.64, 6.56, 15.01], [1.55, 2.19, 15.01], [8.54, 2.5, 15.1], [2.35, 6.32, 15.23], [1.74, 8.61, 15.24], [5.33, 4.38, 15.33], [7.93, 0.96, 16.66], [2.24, 3.55, 16.74], [8.43, 5.19, 16.75], [1.01, 0.88, 16.83], [7.54, 7.38, 16.9], [4.45, 3.01, 16.9], [9.77, 7.81, 16.97], [5.18, 7.49, 17.06], [5.7, 1.11, 17.07], [1.35, 5.61, 17.14], [5.45, 4.3, 18.48], [1.35, 2.32, 18.56], [8.27, 2.14, 18.57], [2.6, 6.7, 18.7], [4.64, 0.0, 18.8], [7.73, 4.38, 18.8], [3.58, 2.05, 18.89], [7.2, 6.61, 19.02], [4.83, 6.43, 19.03], [10.02, 4.45, 19.12], [4.82, 3.13, 20.46], [9.78, 7.66, 20.54], [1.01, 1.26, 20.54], [5.69, 0.93, 20.65], [7.92, 1.35, 20.68], [1.75, 5.75, 20.69], [5.18, 7.89, 20.74], [7.04, 3.54, 20.81], [3.95, 5.19, 20.84], [7.55, 7.82, 20.89], [0.9, 4.37, 22.3], [4.44, 0.14, 22.41], [3.84, 2.42, 22.4], [6.95, 6.3, 22.47], [1.55, 2.17, 22.62], [4.64, 6.55, 22.56], [2.36, 6.88, 22.66], [8.54, 1.92, 22.78], [7.94, 4.25, 22.74], [5.31, 17.48, 22.92], [1.7, 5.36, 24.27], [5.32, 7.79, 24.36], [5.21, 0.82, 24.51], [4.04, 5.32, 24.36], [4.47, 3.1, 24.53], [7.6, 7.45, 24.39], [6.74, 3.43, 24.42], [2.07, 3.1, 24.65], [8.68, 5.46, 24.57], [7.48, 1.17, 24.61], [7.06, 13.05, 7.32], [10.53, 8.96, 7.52], [10.04, 11.08, 7.38], [3.62, 14.73, 7.55], [7.75, 11.01, 7.69], [10.85, 15.35, 7.71], [8.67, 15.83, 7.6], [5.54, 10.77, 7.89], [4.95, 12.98, 7.85], [8.47, 8.77, 7.92], [7.94, 14.16, 9.01], [11.5, 16.68, 9.23], [2.23, 9.6, 9.3], [10.27, 14.04, 9.29], [10.66, 11.79, 9.39], [4.44, 16.1, 9.3], [3.59, 12.17, 9.52], [8.32, 11.91, 9.59], [5.72, 14.22, 9.54], [4.47, 10.03, 9.62], [5.45, 17.39, 10.94], [10.62, 15.48, 11.06], [8.28, 15.29, 11.02], [5.72, 11.09, 11.19], [4.65, 13.13, 11.28], [10.82, 8.75, 11.29], [3.57, 15.17, 11.34], [10.28, 10.97, 11.51], [7.94, 10.79, 11.5], [3.84, 8.83, 11.59], [4.83, 16.27, 12.88], [3.58, 12.02, 12.95], [10.29, 14.39, 12.96], [5.7, 14.07, 13.04], [7.93, 14.49, 13.11], [4.83, 10.12, 13.11], [8.27, 12.25, 13.18], [7.04, 16.69, 13.27], [7.04, 9.57, 13.28], [10.63, 12.17, 13.35], [10.14, 17.49, 14.69], [4.45, 13.26, 14.77], [3.83, 15.55, 14.78], [10.02, 10.62, 14.91], [10.83, 15.31, 15.01], [7.73, 10.94, 15.01], [5.45, 11.25, 15.1], [8.54, 15.07, 15.23], [7.93, 17.36, 15.24], [11.52, 13.13, 15.33], [4.83, 9.71, 16.66], [8.43, 12.3, 16.74], [5.33, 13.94, 16.75], [7.2, 9.63, 16.83], [4.45, 16.13, 16.9], [10.63, 11.76, 16.9], [6.68, 16.56, 16.97], [11.36, 16.24, 17.06], [2.6, 9.86, 17.07], [7.54, 14.36, 17.14], [2.35, 13.05, 18.48], [7.54, 11.07, 18.56], [5.18, 10.89, 18.57], [8.79, 15.45, 18.7], [10.83, 8.75, 18.8], [4.64, 13.13, 18.8], [9.77, 10.8, 18.89], [4.1, 15.36, 19.02], [11.02, 15.18, 19.03], [6.93, 13.2, 19.12], [11.02, 11.89, 20.45], [6.68, 16.41, 20.55], [7.2, 10.05, 20.55], [2.6, 9.7, 20.64], [4.83, 10.12, 20.68], [7.92, 14.51, 20.7], [11.36, 16.61, 20.77], [3.95, 12.32, 20.84], [10.12, 13.94, 20.85], [4.44, 16.55, 20.93], [7.04, 13.15, 22.32], [10.66, 8.88, 22.39], [10.03, 11.17, 22.37], [3.82, 15.03, 22.54], [7.74, 10.95, 22.61], [10.79, 15.3, 22.6], [8.52, 15.62, 22.68], [5.46, 10.72, 22.78], [4.82, 13.0, 22.82], [8.43, 8.78, 22.86], [7.84, 14.08, 24.27], [11.41, 16.52, 24.43], [2.24, 9.61, 24.47], [10.18, 14.05, 24.44], [10.65, 11.82, 24.43], [4.43, 16.15, 24.47], [3.61, 12.17, 24.52], [8.32, 11.85, 24.65], [5.55, 14.16, 24.74], [4.48, 9.9, 24.58], [7.51, 15.41, 36.18], [5.97, 16.38, 33.36], [2.29, 0.75, 30.32], [4.56, 0.2, 26.69], [6.89, 11.91, 36.18], [5.35, 12.88, 33.36], [4.6, 14.55, 30.41], [7.09, 14.46, 27.67], [4.21, 14.24, 36.18], [11.95, 15.21, 33.36], [11.26, 16.85, 30.52], [4.23, 16.56, 27.85], [6.27, 8.41, 36.18], [4.73, 9.38, 33.36], [3.94, 11.18, 30.47], [5.14, 9.91, 27.87], [3.59, 10.74, 36.18], [11.33, 11.71, 33.36], [10.56, 13.34, 29.73], [4.31, 13.02, 26.53], [10.19, 13.08, 36.18], [8.65, 14.05, 33.36], [8.06, 15.94, 30.31], [10.55, 15.33, 26.34], [5.65, 4.91, 36.18], [4.11, 5.88, 33.36], [3.44, 7.65, 30.22], [4.62, 6.56, 26.31], [2.97, 7.24, 36.18], [10.71, 8.21, 33.36], [10.0, 9.98, 30.22], [1.82, 9.08, 26.73], [9.57, 9.58, 36.18], [8.03, 10.55, 33.36], [7.31, 12.35, 30.35], [8.17, 11.25, 26.85], [5.04, 1.41, 36.18], [3.49, 2.38, 33.36], [2.78, 4.19, 30.54], [4.68, 3.44, 27.96], [2.36, 3.74, 36.18], [10.09, 4.71, 33.36], [9.36, 6.56, 30.62], [1.41, 5.87, 27.81], [8.95, 6.08, 36.18], [7.41, 7.05, 33.36], [6.68, 8.91, 30.59], [7.95, 7.87, 27.85], [1.74, 0.24, 36.18], [9.47, 1.21, 33.36], [8.89, 3.12, 30.28], [1.55, 2.52, 26.77], [8.34, 2.58, 36.18], [6.79, 3.55, 33.36], [6.21, 5.39, 30.25], [7.65, 4.41, 26.38], [10.81, 16.58, 36.18], [9.27, 17.55, 33.36], [5.55, 1.77, 30.6], [7.64, 1.19, 27.94]], "largest_force_eV_per_A": 0.165}, "notes_on_the_results": {"warnings": ["The joined cell has rearranged, moving an atom of Th in Th by 1.7 Å, and another search could end elsewhere.", "Relaxation hadn't settled in the joined cell (0.17 eV/Å)."]}, "run_times": ["structure search with the learned potential PET-MAD and D3 (260 atoms): 749 s on 16 vCPUs (AMD EPYC).", "r²SCAN+rVV10 potentials and edges of a bulk crystal in our DFT code (40 atoms): 15 s on 16 vCPUs (AMD EPYC).", "HSE06 band edges of a bulk crystal in our DFT code (40 atoms): 206 s on 60 vCPUs (AMD EPYC).", "r²SCAN+rVV10 relaxation of a slab in our DFT code, 9 runs (60 to 260 atoms): 495 to 19,180 s each on 16 vCPUs (AMD EPYC, Intel Xeon).", "r²SCAN+rVV10 single point of a slab in our DFT code, 2 runs (260 atoms): 2,296 to 3,075 s each on 60 vCPUs (Intel Xeon).", "r²SCAN+rVV10 single point of a slab in our DFT code, 3 runs (60 to 200 atoms): 253 to 2,561 s each on 16 vCPUs (AMD EPYC, Intel Xeon)."]}